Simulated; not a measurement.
{"property": "energy of slip along a plane", "host": "ZnTe", "host_structure": "zinc-blende", "slip": "slip by 1/6[1 1 -2] on (1 1 1), in the glide set", "condition": "10×10²⁰ free electrons per cm³", "series": ["The slip by 1/6[1 1 -2] on (1 1 1), in the glide set in zinc-blende ZnTe, by free carriers"], "definition": "It's the generalised stacking-fault energy: the excess over the perfect crystal, for each unit of area, as the crystal above a plane slips on that below. Its highest value is the unstable fault energy, and isn't a dislocation's Peierls barrier. On the straight path the atoms and the cell relax only along the normal. No atom relaxes along the vector, and the plane keeps its smallest cell, so a lower route may exist. The carriers have a uniform background of opposite charge in place of dopants, in the neutral crystal's lattice. The smearing weakens their binding, and a deep level can draw only on the carriers of this short cell.", "method": "r²SCAN, with plane waves and PAW, in a leaning periodic cell of 12 atoms with no vacuum, and one slip plane in its 21 Å. The learned potential PET-MAD mapped 99 shifts, up to 0.9 Å to either side of the straight path, in the unstrained neutral crystal. It found no route over 4% lower, and r²SCAN's top fell by under 2% when it was shaken and freed sideways. The plane waves faded out smoothly about a cutoff of 360 eV, with Gaussian smearing of 0.1 eV, and energies are taken to zero width. It was relaxed on 9×9×1 k-points, and its energy is on 19×19×2. The DFT code's search for lower electronic states ran on each final structure, and included magnetic ones. HSE06, PBEsol and LDA repeated the highest points and the end as single points on r²SCAN's structures, at 300, 300 and 300 eV. The structures were scaled by 0.992 for PBEsol and 0.981 for LDA, which brings the pure host to that functional's own volume. HSE06 took the coarser mesh, and its energies add r²SCAN's change from that to the finer one. There is no spin–orbit coupling, and no vibration or temperature. Neighbours are listed out to 3.23 Å, or to 1.22 times the nearest one's distance if that is more.", "known_errors": "The energy of slip hasn't been checked against measurements. Cells half as long again moved six curves' tops by 0.3% on average. A search on a wider grid, with about four times the points, found no lower unbroken path for any of 20 curves drawn at random. The effect of strain or of carriers hasn't been checked against measurements.", "geometry_r2SCAN": {"vector_in_the_printed_cells_ang": [2.162, 1.248, 0.0], "its_length_ang": 2.496, "gap_between_the_atomic_planes_ang": 0.883}, "straight_path": {"highest_energy_mJ_per_m2": {"r2SCAN": 597, "HSE06": 593, "PBEsol": 646, "LDA": 701}, "its_share_of_the_vector": 0.5, "steepest_slope_r2SCAN_GPa": 8.07, "curve_r2SCAN": {"share_of_the_vector": [0.1, 0.2, 0.3, 0.4, 0.5, 0.6, 0.7, 0.8, 0.9, 1.0], "energy_mJ_per_m2": [111, 308, 471, 566, 597, 570, 479, 323, 130], "restoring_stress_GPa": [7.45, 7.72, 5.22, 2.51, 0.07, -2.35, -5.04, -7.52, -7.28, 0.0], "expansion_along_the_normal_ang": [0.05, 0.15, 0.22, 0.28, 0.29, 0.27, 0.21, 0.12, 0.02, -0.04], "shortest_distance_across_the_plane_ang": ["Te–Zn 2.56", "Te–Zn 2.53", "Te–Zn 2.51", "Te–Zn 2.51", "Te–Zn 2.51", "Te–Zn 2.51", "Te–Zn 2.51", "Te–Zn 2.52", "Te–Zn 2.56", "Te–Zn 2.65"]}, "at_the_highest_point_r2SCAN": {"on_the_coarser_mesh_mJ_per_m2": 588, "nearest_inequivalent_atoms": [{"element": "Te", "height_ang": -4.14, "neighbours_ang": "1 Zn at 2.633, 3 Zn at 2.651", "bader_charge_e": -0.62}, {"element": "Zn", "height_ang": -3.25, "neighbours_ang": "1 Te at 2.617, 3 Te at 2.651", "bader_charge_e": 0.59}, {"element": "Te", "height_ang": -0.63, "neighbours_ang": "2 Zn at 2.506, 1 Zn at 2.617", "bader_charge_e": -0.66}, {"element": "Zn", "height_ang": 0.63, "neighbours_ang": "2 Te at 2.506, 1 Te at 2.598", "bader_charge_e": 0.56}, {"element": "Te", "height_ang": 3.23, "neighbours_ang": "1 Zn at 2.598, 3 Zn at 2.648", "bader_charge_e": -0.62}, {"element": "Zn", "height_ang": 4.11, "neighbours_ang": "1 Te at 2.640, 3 Te at 2.648", "bader_charge_e": 0.56}], "cell_ang": [[4.323, 0.0, 0.0], [2.162, 3.744, 0.0], [1.081, 0.624, 21.474]], "atoms_ang": ["Zn 2.162 1.248 0.367", "Te 2.162 1.248 3.006", "Zn 4.323 2.496 3.895", "Te 4.323 2.496 6.528", "Zn 6.485 3.744 7.420", "Te 6.485 3.744 10.037", "Zn 3.243 1.872 11.303", "Te 3.243 1.872 13.901", "Zn 5.404 3.120 14.785", "Te 5.404 3.120 17.425", "Zn 1.081 0.624 18.310", "Te 1.081 0.624 20.955"]}}, "perfect_crystal_r2SCAN": {"space_group": "F-43m (216)", "unstrained_cell_to_which_the_indices_refer": {"a_ang": 6.114, "b_ang": 6.114, "c_ang": 6.114, "alpha": 90.0, "beta": 90.0, "gamma": 90.0}, "bulk_modulus_at_fixed_shape_and_sites_GPa": 50, "unstrained_gap_eV": 1.8, "atoms": [{"element": "Zn", "neighbours_ang": "4 Te at 2.648", "bader_charge_e": 0.57}, {"element": "Te", "neighbours_ang": "4 Zn at 2.648", "bader_charge_e": -0.62}]}, "run_times": ["r²SCAN relaxation of the perfect crystal, in the DFT code (2 atoms): 9 s on 8 vCPUs (AMD EPYC).", "a search of paths of slip on the learned potential PET-MAD (8 atoms): 20 s on 16 vCPUs (AMD EPYC).", "r²SCAN single points of the perfect crystal, in the DFT code (12 atoms): 85 s on 8 vCPUs (Intel Xeon).", "r²SCAN relaxations and single points along a slip, in the DFT code, 2 runs (12 atoms): 158 to 862 s each on 16 vCPUs (AMD EPYC 9755, Intel Xeon 6975P-C).", "HSE06 single points on r²SCAN's structures, in the DFT code (12 atoms): 263 s on 16 vCPUs (AMD EPYC 9755).", "PBEsol search for the perfect crystal's volume, in the DFT code (2 atoms): 5 s on 8 vCPUs (AMD EPYC).", "PBEsol single points on r²SCAN's structures, in the DFT code (12 atoms): 119 s on 16 vCPUs (AMD EPYC 9755).", "LDA search for the perfect crystal's volume, in the DFT code (2 atoms): 3 s on 8 vCPUs (AMD EPYC).", "LDA single points on r²SCAN's structures, in the DFT code (12 atoms): 106 s on 16 vCPUs (Intel Xeon)."]}